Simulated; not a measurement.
{"material": "C2/c Li₃TaO₄(001) on P4₂/mnm MnO₂(110)", "family": "junctions of semiconductors and insulators", "design": {"substrate": "MnO2", "film": "Li3TaO4", "fit": 1}, "method": "One abrupt interface between two stoichiometric slabs in vacuum, at 0 K, with the film strained to the substrate. Indices are on the axes of each space group's standard setting. Each crystal was relaxed beforehand in r²SCAN+rVV10 in VASP. The learned potential PET-MAD ranked its faces and endings, and with D3 chose the arrangement, and but for magnetic metals and some other magnets set the film's thinning and inner displacements and each slab's far face, which DFT holds as they are. r²SCAN+rVV10 in our DFT code (PAW, 480 eV, dipole correction) relaxed up to 6 Å on each side of the interface, and the same atoms of each slab alone, for up to three pairs of endings. The values are those of the pair with the highest work of separation less the cost of its two cuts, which is the potential's less what the bare slabs gain in DFT. Band edges are those of the unstrained bulk crystals in HSE06, plus any spin–orbit shift from r²SCAN in VASP, lined up by the atoms' potentials in each slab's middle, and followed to the interface along any field there.", "check_against_measurements": {"summary": "The valence offsets were compared with published measurements on 103 pairs, whatever face was measured, and the conduction offsets on 40, many of them derived from measured gaps. They were 0.91 and 0.93 eV off (root mean square). Half of the valence offsets were within 0.38 eV, but 19 missed by over 1 eV, and the worst by 3.9 eV. Sorted afterwards, those with a face that is said to be made neutral by a partly filled plane, or with a warning of a field, did no better than predicting no change, and those with a gap of over 6 eV were about 1.2 eV off. The work and the dipole are unchecked. About a fifth of the library was added after this comparison: most of its magnets, ordered alloys and semimetals, every crystal of over 24 atoms, and those with Pr, Nd or a noble gas.", "properties": {"valence offset": {"bar": "missed, with a mean error in a change of 0.92 eV, against a bar of 0.35 and 1.76 for predicting no change", "least_change_taken_as_resolved": "0.95 eV"}, "conduction offset": {"bar": "missed, with a mean error in a change of 0.70 eV, against a bar of 0.35 and 1.42 for predicting no change", "least_change_taken_as_resolved": "0.95 eV"}}}, "warnings": ["HSE06 can miss a magnet's gap by over 1 eV. It makes those of iron(III)'s and chromium(III)'s oxides too wide, and those of manganese(II)'s compounds too narrow.", "Only those faces of Li₃TaO₄ that have small cells were tried, so it may have one of lower energy.", "Nothing tests how far the two crystals would react in time, or whether this interface could be grown. Other faces, endings or oxygen contents can give very different values."], "caution": "Some of these results are doubtful; see the notes after them.", "substrate": {"formula": "MnO2", "space_group": "P4_2/mnm", "lattice_lengths_A": [4.381, 4.381, 2.862], "face": "(110)", "cells_in_the_ending": 1, "outer_planes_before_relaxing": "O, Mn₂O₂ at 1.2 Å, O at 2.4 Å", "on_the_relaxed_bare_face": "each element's outermost atom lies at a depth of 0.0 Å for O and 1.1 Å for Mn", "space_group_note": "The group is that without the spins. The cell was relaxed in a magnetic order of lower symmetry.", "hse06_gap_eV": 1.77, "r2scan_rvv10_gap_without_spin_orbit_coupling_eV": 0.38, "spin_orbit_coupling_included": false, "bare_ionisation_energy_eV": 8.55, "bare_electron_affinity_eV": 6.78}, "film": {"formula": "Li3TaO4", "space_group": "C2/c", "lattice_lengths_A": [8.431, 8.459, 9.246], "face": "(001)", "cells_in_the_ending": 1, "outer_planes_before_relaxing": "Li₃TaO₄, Li₃TaO₄ at 2.1 Å", "on_the_relaxed_bare_face": "each element's outermost atom lies at a depth of 0.0 Å for O, 0.0 Å for Li and 0.7 Å for Ta", "note": "The lattice lengths are the unstrained crystal's, and the bare levels the strained film's.", "hse06_gap_eV": 6.16, "r2scan_rvv10_gap_without_spin_orbit_coupling_eV": 5.12, "spin_orbit_coupling_included": true, "bare_ionisation_energy_eV": 7.87, "bare_electron_affinity_eV": 1.72}, "fit": "1 cell of Li₃TaO₄(001) on 2 of MnO₂(110), with [110] along [001], in 35.5 Å² and 164 atoms; the film is strained by +3.8% and −4.1% in the plane and +0.2% along its normal", "values": {"valence_offset_eV": -0.71, "conduction_offset_eV": 3.67, "work_of_separation_J_per_m2": 1.28, "shortest_distance_across_A": 1.84, "interface_dipole_eV": -1.39, "alignment": "straddling (type I), with the lower conduction edge in MnO₂ and the higher valence edge in MnO₂"}, "standard_errors": {}, "definitions": {"valence_offset_eV": "The film's valence edge less the substrate's.", "conduction_offset_eV": "The film's conduction edge less the substrate's.", "work_of_separation_J_per_m2": "The energy to part the interface into two relaxed slabs, with the film still strained.", "shortest_distance_across_A": "The shortest distance between an atom of the substrate and one of the film.", "interface_dipole_eV": "How far joining raises the film's levels against the substrate's, from where a common vacuum level puts them."}, "search": ["the learned potential PET-MAD, with D3's dispersion, relaxed 32 placings of 2 pairs of endings, and has a work of separation of 1.27 J/m² for this one", "MnO₂ ends, before relaxing and in one cell of its face, in O, Mn₂O₂ at 1.2 Å, O at 2.4 Å", "Li₃TaO₄ ends, before relaxing and in one cell of its face, in Li₃TaO₄, Li₃TaO₄ at 2.1 Å", "the potential has no spin, and was given Ge in place of Mn"], "other_endings": ["in the same DFT with Li₃TaO₄ ending in Li₃TaO₄, Li₃TaO₄ at 2.2 Å, which ranks 0.43 J/m² behind: valence offset +0.04 eV, conduction offset +4.42 eV, dipole −0.80 eV and work of separation 0.82 J/m², with a bare ionisation energy of 7.71 eV for Li₃TaO₄ and Li–O nearest across (its joined cell's furthest atom, of Li, moved 0.27 Å; less sure, for next to no gap in the joined cell and states deep in a bare slab's gap)"], "bonding": "shortest distance across 1.84 Å (O–Mn, the film's atom first); contacts within 1.17 times their covalent radii and 0.7 Å of both atoms' shortest: O–Mn 2.8 per nm² at 1.84 Å, Li–O 8.5 per nm² at 1.94–2.25 Å", "magnetism": ["bulk MnO₂ is antiferromagnetic, with 2.7 µB on Mn, which came lowest from 7 collinear starts in VASP's r²SCAN before it was relaxed, by 5 meV for each magnetic atom; longer and non-collinear orders weren't tried, and the real crystal's may differ", "in our DFT code's spheres, which differ from VASP's, its magnetic atoms nearest the interface have 2.3 to 2.4 µB on Mn, against 2.3 to 2.4 µB on Mn at the bare face; inside the slab they have 2.4 µB on Mn", "MnO₂'s cells are counted as magnetic ones, and its slab's moments needn't cancel", "with spins started as in the bulk, the joined cell has −0.2 µB, and its parts −0.3"], "moments_of_the_structures_atoms_bohr_magnetons": [0.12, 2.32, -2.43, -0.03, -0.03, 0.03, 0.02, 2.32, -2.41, -0.02, -0.02, 0.06, 0.06, 2.4, -2.39, -0.06, -0.06, 0.05, 0.05, 2.4, -2.4, -0.05, -0.05, 0.05, 0.05, 2.4, -2.39, -0.05, -0.05, 0.05, 0.05, 2.36, -2.39, -0.03, -0.03, 0.01, 0.06, 2.39, -2.3, -0.05, -0.04, 0.09, 0.12, 2.32, -2.43, -0.03, -0.03, 0.03, 0.02, 2.32, -2.41, -0.02, -0.02, 0.06, 0.06, 2.4, -2.39, -0.06, -0.06, 0.05, 0.05, 2.4, -2.4, -0.05, -0.05, 0.05, 0.05, 2.4, -2.39, -0.05, -0.05, 0.05, 0.05, 2.35, -2.39, -0.03, -0.03, 0.05, 0.04, 2.39, -2.45, -0.03, -0.04, 0.1, 0.0, -0.0, 0.0, -0.0, 0.0, 0.0, 0.0, 0.0, 0.0, 0.0, -0.0, 0.0, 0.0, 0.0, 0.0, -0.0, -0.0, 0.0, 0.0, 0.0, 0.0, -0.0, 0.0, -0.0, -0.0, -0.0, -0.0, 0.0, 0.0, -0.0, 0.0, -0.0, 0.0, 0.0, -0.0, 0.0, 0.0, -0.0, -0.0, -0.0, -0.0, -0.0, -0.0, -0.0, -0.0, 0.0, -0.0, -0.0, -0.0, -0.0, -0.0, -0.0, 0.0, -0.0, -0.0, -0.0, 0.0, 0.0, -0.0, -0.0, -0.0, -0.0, 0.0, -0.0, -0.0, 0.0, -0.0, -0.0, -0.0, -0.0, -0.0, -0.0, 0.0, -0.0, -0.0, 0.0, -0.0, 0.0, 0.0, -0.02], "structure": {"cell_A": [[5.725, 0.0, 0.0], [0.0, 6.195, 0.0], [0.0, 0.0, 56.0]], "symbols": "O Mn Mn O O O O Mn Mn O O O O Mn Mn O O O O Mn Mn O O O O Mn Mn O O O O Mn Mn O O O O Mn Mn O O O O Mn Mn O O O O Mn Mn O O O O Mn Mn O O O O Mn Mn O O O O Mn Mn O O O O Mn Mn O O O O Mn Mn O O O O Li O Ta Li O O Li Li O O Li Ta O Li O O Li O Ta Li O O Li Li O O Li Ta O Li O O Li O Ta Li O O Li Li O O Li Ta O Li O O Li O Ta Li O O Li Li O O Li Ta O Li O O Li O Ta Li O O Li Li O O Li Ta O Li O", "substrate_atoms": 84, "positions_from_the_learned_potential_A": [[1.43, 0.0, 6.77], [5.72, 6.19, 7.85], [1.43, 3.1, 8.17], [5.72, 4.24, 7.87], [0.0, 1.95, 7.88], [1.43, 6.19, 9.22], [1.43, 3.1, 9.96], [5.72, 3.1, 11.21], [1.43, 6.19, 11.09], [5.72, 1.22, 11.15], [5.72, 4.97, 11.15], [1.43, 3.1, 12.37], [1.43, 0.0, 13.04], [0.0, 0.0, 14.25], [1.43, 3.1, 14.25], [0.0, 4.31, 14.25], [0.0, 1.89, 14.25], [1.43, 0.0, 15.47], [1.43, 3.1, 16.14], [0.0, 3.1, 17.35], [1.43, 0.0, 17.35], [0.0, 1.21, 17.35], [0.0, 4.98, 17.35], [1.43, 3.1, 18.56], [1.43, 0.0, 19.24], [0.0, 0.0, 20.45], [1.43, 3.1, 20.45], [0.0, 4.31, 20.45], [0.0, 1.89, 20.45], [1.43, 0.0, 21.66], [1.43, 3.1, 22.34], [5.7, 3.1, 23.53], [1.43, 0.0, 23.56], [5.72, 1.21, 23.56], [5.72, 4.98, 23.57], [1.44, 3.09, 24.7], [1.42, 0.02, 25.46], [5.72, 6.19, 26.77], [1.43, 3.11, 26.46], [0.04, 4.28, 26.7], [0.05, 1.92, 26.75], [1.42, 6.15, 27.92], [4.29, 0.0, 6.77], [2.86, 6.19, 7.85], [4.29, 3.1, 8.17], [2.86, 4.24, 7.87], [2.86, 1.95, 7.88], [4.29, 6.19, 9.22], [4.29, 3.1, 9.96], [2.86, 3.1, 11.21], [4.29, 6.19, 11.09], [2.86, 1.22, 11.15], [2.86, 4.97, 11.15], [4.29, 3.1, 12.37], [4.29, 0.0, 13.04], [2.86, 0.0, 14.25], [4.29, 3.1, 14.25], [2.86, 4.31, 14.25], [2.86, 1.89, 14.25], [4.29, 0.0, 15.47], [4.29, 3.1, 16.14], [2.86, 3.1, 17.35], [4.29, 0.0, 17.35], [2.86, 1.21, 17.35], [2.86, 4.98, 17.35], [4.29, 3.1, 18.56], [4.29, 0.0, 19.24], [2.86, 0.0, 20.45], [4.29, 3.1, 20.45], [2.86, 4.31, 20.45], [2.86, 1.89, 20.45], [4.29, 0.0, 21.66], [4.29, 3.1, 22.34], [2.88, 3.1, 23.52], [4.29, 0.0, 23.58], [2.86, 1.21, 23.56], [2.86, 4.98, 23.57], [4.29, 3.09, 24.8], [4.29, 0.02, 25.48], [2.83, 0.03, 26.72], [4.31, 3.09, 26.78], [2.82, 4.28, 26.79], [2.82, 1.93, 26.79], [4.26, 0.0, 27.91], [3.78, 5.31, 49.12], [2.6, 0.92, 48.96], [1.25, 2.67, 49.23], [2.34, 4.14, 48.71], [5.72, 1.08, 48.92], [1.08, 5.53, 48.76], [3.94, 2.56, 48.7], [5.29, 4.11, 48.98], [4.05, 5.61, 46.91], [2.55, 3.92, 46.84], [5.42, 1.03, 46.81], [1.11, 5.91, 46.77], [4.03, 2.28, 46.79], [2.63, 1.01, 46.73], [1.16, 2.39, 46.58], [5.35, 3.92, 46.65], [4.03, 2.62, 44.81], [2.55, 4.12, 44.76], [1.07, 5.5, 44.74], [5.4, 4.23, 44.7], [2.56, 0.65, 44.71], [4.02, 5.5, 44.66], [1.04, 2.59, 44.59], [5.42, 0.9, 44.59], [4.03, 2.49, 42.75], [5.46, 3.92, 42.73], [2.53, 1.04, 42.71], [3.76, 5.57, 42.64], [1.33, 2.48, 42.64], [2.5, 3.95, 42.57], [1.21, 5.58, 42.55], [5.49, 1.04, 42.55], [1.03, 2.39, 40.66], [5.33, 4.04, 40.67], [4.03, 5.67, 40.65], [5.2, 0.94, 40.58], [2.78, 4.05, 40.57], [4.0, 2.38, 40.5], [1.07, 5.7, 40.48], [2.5, 0.93, 40.47], [1.12, 2.51, 38.61], [5.48, 0.82, 38.62], [2.52, 4.14, 38.55], [3.98, 2.77, 38.52], [1.11, 5.39, 38.51], [5.48, 4.09, 38.48], [3.97, 5.5, 38.42], [2.5, 0.83, 38.41], [1.17, 5.7, 36.56], [5.42, 1.02, 36.54], [3.92, 2.43, 36.49], [2.56, 1.13, 36.46], [5.41, 3.75, 36.44], [1.14, 2.38, 36.41], [3.91, 5.7, 36.35], [2.55, 4.02, 36.36], [1.18, 5.56, 34.46], [2.61, 0.84, 34.49], [5.4, 4.14, 34.47], [0.98, 2.46, 34.34], [4.18, 5.59, 34.39], [5.38, 0.85, 34.3], [4.08, 2.52, 34.33], [2.66, 4.14, 34.27], [3.92, 5.52, 32.44], [2.4, 0.87, 32.36], [1.25, 2.63, 32.41], [2.42, 4.12, 32.21], [5.57, 0.79, 32.27], [1.13, 5.48, 32.23], [4.08, 2.75, 32.04], [5.46, 4.01, 32.49], [3.45, 4.86, 29.0], [2.49, 3.83, 30.29], [5.51, 1.16, 30.36], [1.11, 6.11, 29.79], [3.98, 2.14, 30.18], [2.6, 0.97, 30.28], [1.24, 2.31, 30.46], [4.4, 3.18, 28.62]], "relaxed_positions_A": [[1.43, 0.0, 6.77], [5.72, 6.19, 7.85], [1.43, 3.1, 8.17], [5.72, 4.24, 7.87], [0.0, 1.95, 7.88], [1.43, 6.19, 9.22], [1.43, 3.1, 9.96], [5.72, 3.1, 11.21], [1.43, 6.19, 11.09], [5.72, 1.22, 11.15], [5.72, 4.97, 11.15], [1.43, 3.1, 12.37], [1.43, 0.0, 13.04], [0.0, 0.0, 14.25], [1.43, 3.1, 14.25], [0.0, 4.31, 14.25], [0.0, 1.89, 14.25], [1.43, 0.0, 15.47], [1.43, 3.1, 16.14], [0.0, 3.1, 17.35], [1.43, 0.0, 17.35], [0.0, 1.21, 17.35], [0.0, 4.98, 17.35], [1.43, 3.1, 18.56], [1.43, 0.0, 19.24], [0.0, 0.0, 20.45], [1.43, 3.1, 20.45], [0.0, 4.31, 20.45], [0.0, 1.89, 20.45], [1.43, 0.0, 21.66], [1.43, 3.1, 22.34], [5.7, 3.1, 23.53], [1.43, 0.0, 23.56], [5.72, 1.22, 23.54], [5.72, 4.98, 23.56], [1.44, 3.1, 24.73], [1.42, 0.02, 25.42], [5.73, 6.2, 26.7], [1.44, 3.11, 26.49], [0.04, 4.3, 26.68], [0.06, 1.91, 26.73], [1.43, 6.16, 27.86], [4.29, 0.0, 6.77], [2.86, 6.19, 7.85], [4.29, 3.1, 8.17], [2.86, 4.24, 7.87], [2.86, 1.95, 7.88], [4.29, 6.19, 9.22], [4.29, 3.1, 9.96], [2.86, 3.1, 11.21], [4.29, 6.19, 11.09], [2.86, 1.22, 11.15], [2.86, 4.97, 11.15], [4.29, 3.1, 12.37], [4.29, 0.0, 13.04], [2.86, 0.0, 14.25], [4.29, 3.1, 14.25], [2.86, 4.31, 14.25], [2.86, 1.89, 14.25], [4.29, 0.0, 15.47], [4.29, 3.1, 16.14], [2.86, 3.1, 17.35], [4.29, 0.0, 17.35], [2.86, 1.21, 17.35], [2.86, 4.98, 17.35], [4.29, 3.1, 18.56], [4.29, 0.0, 19.24], [2.86, 0.0, 20.45], [4.29, 3.1, 20.45], [2.86, 4.31, 20.45], [2.86, 1.89, 20.45], [4.29, 0.0, 21.66], [4.29, 3.1, 22.34], [2.89, 3.1, 23.53], [4.29, 0.0, 23.58], [2.86, 1.22, 23.54], [2.86, 4.98, 23.55], [4.29, 3.09, 24.78], [4.29, 0.03, 25.43], [2.85, 0.03, 26.67], [4.32, 3.1, 26.73], [2.84, 4.31, 26.77], [2.83, 1.93, 26.77], [4.27, 0.02, 27.86], [3.79, 5.3, 49.11], [2.6, 0.91, 48.95], [1.25, 2.66, 49.22], [2.34, 4.13, 48.71], [5.72, 1.07, 48.91], [1.09, 5.52, 48.75], [3.94, 2.55, 48.69], [5.29, 4.09, 48.97], [4.06, 5.6, 46.9], [2.55, 3.9, 46.83], [5.42, 1.02, 46.8], [1.12, 5.9, 46.76], [4.03, 2.27, 46.78], [2.63, 1.0, 46.72], [1.16, 2.38, 46.57], [5.35, 3.91, 46.65], [4.03, 2.61, 44.8], [2.55, 4.1, 44.75], [1.07, 5.49, 44.73], [5.4, 4.21, 44.69], [2.56, 0.64, 44.7], [4.02, 5.49, 44.65], [1.05, 2.58, 44.58], [5.42, 0.89, 44.59], [4.03, 2.48, 42.74], [5.46, 3.91, 42.73], [2.53, 1.03, 42.71], [3.76, 5.55, 42.63], [1.33, 2.47, 42.63], [2.5, 3.94, 42.56], [1.21, 5.57, 42.54], [5.5, 1.03, 42.54], [1.04, 2.37, 40.66], [5.33, 4.03, 40.66], [4.03, 5.66, 40.64], [5.2, 0.93, 40.57], [2.78, 4.04, 40.57], [4.0, 2.36, 40.49], [1.07, 5.69, 40.47], [2.5, 0.92, 40.46], [1.12, 2.5, 38.6], [5.48, 0.81, 38.61], [2.53, 4.13, 38.54], [3.98, 2.76, 38.52], [1.11, 5.38, 38.5], [5.48, 4.08, 38.47], [3.98, 5.49, 38.41], [2.5, 0.81, 38.4], [1.17, 5.69, 36.55], [5.42, 1.01, 36.53], [3.92, 2.42, 36.48], [2.56, 1.12, 36.45], [5.41, 3.74, 36.43], [1.15, 2.37, 36.41], [3.91, 5.69, 36.34], [2.55, 4.01, 36.35], [1.18, 5.54, 34.47], [2.61, 0.83, 34.47], [5.4, 4.13, 34.45], [0.99, 2.45, 34.33], [4.19, 5.58, 34.39], [5.39, 0.83, 34.29], [4.07, 2.5, 34.33], [2.66, 4.13, 34.23], [3.92, 5.52, 32.42], [2.42, 0.88, 32.36], [1.25, 2.63, 32.38], [2.42, 4.12, 32.18], [5.55, 0.79, 32.24], [1.13, 5.47, 32.18], [4.06, 2.73, 32.0], [5.46, 3.99, 32.47], [3.39, 4.84, 28.89], [2.5, 3.82, 30.25], [5.5, 1.16, 30.3], [1.08, 6.1, 29.78], [3.96, 2.15, 30.13], [2.59, 0.96, 30.23], [1.22, 2.31, 30.43], [4.4, 3.19, 28.56]], "largest_force_eV_per_A": 0.035}, "notes_on_the_results": {"warnings": ["Alone, the slab of MnO₂ has states deep in its gap, as a face that isn't fully reconstructed does. Its bare levels, the dipole and the work may therefore be far from a real surface's, and so may the line-up where the crystals hardly bond.", "The joined cell has next to no gap in r²SCAN, so the offsets depend on how the states there are filled.", "The joined cell has rearranged, moving an atom of O in Li₃TaO₄ by 2.0 Å, and another search could end elsewhere.", "The crystals have begun to react or mix, and the values include that. These atoms have lost at least half of their shortest bonds to their own crystal, and are bonded to the other: 1 Li of Li₃TaO₄ (from O to O) and 1 O of Li₃TaO₄ (from Li to Mn)."]}, "run_times": ["structure search with the learned potential PET-MAD and D3 (164 atoms): 525 s on 16 vCPUs (AMD EPYC).", "r²SCAN+rVV10 potentials and edges of a bulk crystal in our DFT code, 2 runs (6 to 32 atoms): 7 to 25 s each on 16 vCPUs (AMD EPYC).", "HSE06 band edges of a bulk crystal in our DFT code (6 atoms): 12 s on 16 vCPUs (AMD EPYC).", "HSE06 band edges of a bulk crystal in our DFT code (32 atoms): 13 s on 60 vCPUs (AMD EPYC).", "r²SCAN+rVV10 relaxation of a slab in our DFT code, 6 runs (80 to 164 atoms): 59 to 4,034 s each on 16 vCPUs (AMD EPYC, Intel Xeon).", "r²SCAN+rVV10 single point of a slab in our DFT code, 5 runs (80 to 164 atoms): 38 to 789 s each on 16 vCPUs (AMD EPYC, Intel Xeon)."]}